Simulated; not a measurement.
{"material": "Fm-3m PtSn₂(111) on Fm-3m HfO₂(111)", "family": "metals on semiconductors and insulators", "design": {"substrate": "HfO2 Fm-3m", "film": "PtSn2", "fit": 1}, "method": "One abrupt interface between two stoichiometric slabs in vacuum, at 0 K, with the film strained to the substrate. Indices are on the axes of each space group's standard setting. Each crystal was relaxed beforehand in r²SCAN+rVV10 in VASP. The learned potential PET-MAD ranked its faces and endings, and with D3 chose the arrangement, and but for magnetic metals and some other magnets set the film's thinning and inner displacements and each slab's far face, which DFT holds as they are. r²SCAN+rVV10 in our DFT code (PAW, 480 eV, dipole correction) relaxed up to 6 Å on each side of the interface, and the same atoms of each slab alone, for up to three pairs of endings. The values are those of the pair with the highest work of separation less the cost of its two cuts, which is the potential's less what the bare slabs gain in DFT. Band edges are those of the unstrained bulk crystals in HSE06, plus any spin–orbit shift from r²SCAN in VASP, lined up by the atoms' potentials in each slab's middle, and followed to the interface along any field there.", "check_against_measurements": {"summary": "The barriers were compared with published measurements on 249 pairs, whatever face was measured and with a pair's two barriers related by its measured gap, and were 0.45 eV off for electrons and 0.53 for holes (root mean square), with the largest misses on wide gaps. Their differences between two substrates under one metal beat predicting none, though for electrons only narrowly without the gaps of over 5 eV, but those between two metals on one substrate didn't: they were 0.44 eV off against 0.38, though 70% of those measured at 0.2 eV or more had the right sign. The works were compared with those of 62 pairs, mostly from liquid drops on ceramics or glass and then raised by 28% (the median by which the solid metals' calculated surface energies exceed their liquids' measured surface tensions), and were 0.76 J/m² too high on average, most of all on nitrides, SiC and diamond, and their differences were worse than predicting none (1.04 against 0.54 J/m²). The dipole is unchecked. Where two metals' barriers were calculated to differ by 0.65 eV or more, the measured difference was typically a third of that, so a ranking of metals is the calculation's, and may not hold in real contacts. The 25 electron barriers that were calculated at 0.6 eV or less, with 1.5 eV or more for holes, were 0.5 eV too low on average. About a fifth of the library was added after this comparison: most of its magnets, ordered alloys and semimetals, every crystal of over 24 atoms, and those with Pr, Nd or a noble gas. Eleven electron barriers with those metals, seven of them Cr's, were then 0.77 eV off, or 0.43 without Cr on BN, which was 2.2 eV too low. Three more were stopped unfinished.", "properties": {"electron barrier": {"bar": "missed, with an error in a change of substrate of 0.63 eV, against a bar of 0.40 and 1.31 for predicting no change", "least_change_taken_as_resolved": "0.65 eV"}, "hole barrier": {"bar": "missed, with an error in a change of substrate of 0.80 eV, against a bar of 0.40 and 1.71 for predicting no change", "least_change_taken_as_resolved": "0.8 eV"}}, "failed": {"a barrier's change between two metals on one substrate": "an error of 0.44 eV, against a bar of 0.40 and 0.38 for predicting no change", "work of separation": "an error in a change of 1.04 J/m², against a bar of 0.45 and 0.54 for predicting no change"}}, "known_limit": "Against measurements of liquid metals on crystals with a gap, this method's works of separation did worse than predicting no change. They are those of ideal, clean faces, and can be many times the measured ones, above all on diamond, SiC and nitrides. Our DFT code often warns that a k-mesh, which is shifted off Γ, lacks the crystal's symmetry. For 107 bulk crystals with that warning, the HSE06 gaps were within 0.1 eV of VASP's. Its effect on the slabs is untested.", "warnings": ["Nothing tests how far the two crystals would react in time, or whether this interface could be grown. Other faces, endings or oxygen contents can give very different values."], "substrate": {"formula": "HfO2", "space_group": "Fm-3m", "lattice_lengths_A": [5.038, 5.038, 5.038], "face": "(111)", "cells_in_the_ending": 1, "outer_planes_before_relaxing": "O, Hf at 0.7 Å, O at 1.5 Å, O at 2.9 Å", "on_the_relaxed_bare_face": "each element's outermost atom lies at a depth of 0.0 Å for O and 0.8 Å for Hf", "hse06_gap_eV": 5.43, "r2scan_rvv10_gap_without_spin_orbit_coupling_eV": 4.29, "spin_orbit_coupling_included": true, "bare_ionisation_energy_eV": 7.87, "bare_electron_affinity_eV": 2.43}, "film": {"formula": "PtSn2", "space_group": "Fm-3m", "lattice_lengths_A": [6.455, 6.455, 6.455], "face": "(111)", "cells_in_the_ending": 1, "outer_planes_before_relaxing": "Sn, Pt at 0.9 Å, Sn at 1.9 Å", "on_the_relaxed_bare_face": "each element's outermost atom lies at a depth of 0.0 Å for Sn and 1.0 Å for Pt", "note": "The lattice lengths are the unstrained crystal's, and the bare levels the strained film's.", "bare_work_function_eV": 4.28}, "fit": "4 cells of PtSn₂(111) on 7 of HfO₂(111), with [1-10] along [2-31], in 76.9 Å² and 195 atoms; the film is strained by +3.2% and +3.2% in the plane and −3.6% along its normal", "values": {"electron_barrier_eV": 1.65, "hole_barrier_eV": 3.78, "work_of_separation_J_per_m2": 0.43, "shortest_distance_across_A": 2.18, "interface_dipole_eV": 0.2}, "standard_errors": {}, "definitions": {"electron_barrier_eV": "The substrate's conduction edge less the Fermi level.", "hole_barrier_eV": "The Fermi level less the substrate's valence edge.", "work_of_separation_J_per_m2": "The energy to part the interface into two relaxed slabs, with the film still strained.", "shortest_distance_across_A": "The shortest distance between an atom of the substrate and one of the film.", "interface_dipole_eV": "How far joining raises the film's levels against the substrate's, from where a common vacuum level puts them."}, "search": ["the learned potential PET-MAD, with D3's dispersion, relaxed 32 placings, and has a work of separation of 0.64 J/m² for this one", "HfO₂ ends, before relaxing and in one cell of its face, in O, Hf at 0.7 Å, O at 1.5 Å, O at 2.9 Å", "PtSn₂ ends, before relaxing and in one cell of its face, in Sn, Pt at 0.9 Å, Sn at 1.9 Å"], "other_endings": [], "bonding": "shortest distance across 2.18 Å (Sn–O, the film's atom first); contacts within 1.17 times their covalent radii and 0.7 Å of both atoms' shortest: Sn–O 1.3 per nm² at 2.18 Å, Sn–Hf 3.9 per nm² at 3.20–3.54 Å", "structure": {"cell_A": [[-1.781, 9.255, 0.0], [-7.125, -6.17, 0.0], [0.0, 0.0, 48.0]], "symbols": "O Hf O O Hf O O Hf O O Hf O O Hf O O Hf O O Hf O O Hf O O Hf O O Hf O O Hf O O Hf O O Hf O O Hf O O Hf O O Hf O O Hf O O Hf O O Hf O O Hf O O Hf O O Hf O O Hf O O Hf O O Hf O O Hf O O Hf O O Hf O O Hf O O Hf O O Hf O O Hf O O Hf O O Hf O O Hf O O Hf O O Hf O O Hf O O Hf O O Hf O O Hf O O Hf O O Hf O O Hf O O Hf O O Hf O O Hf O O Hf O O Hf O Sn Pt Sn Sn Pt Sn Sn Pt Sn Sn Pt Sn Sn Pt Sn Sn Pt Sn Sn Pt Sn Sn Pt Sn Sn Pt Sn Sn Pt Sn Sn Pt Sn Sn Pt Sn Sn Pt Sn Sn Pt Sn Sn Pt Sn Sn Pt Sn", "substrate_atoms": 147, "positions_from_the_learned_potential_A": [[-5.34, -1.03, 6.95], [-5.35, -3.09, 7.75], [-3.56, -2.06, 8.48], [-5.34, -3.09, 9.88], [-3.57, -2.06, 10.63], [-5.34, -1.03, 11.35], [-3.56, -2.06, 12.82], [-5.34, -1.03, 13.55], [-5.34, -3.09, 14.28], [-5.34, -1.03, 15.73], [-5.34, -3.09, 16.46], [-3.56, -2.06, 17.18], [-5.34, -3.09, 18.64], [-3.56, -2.06, 19.37], [-5.34, -1.03, 20.09], [-3.57, -2.09, 21.63], [-5.36, -1.03, 22.23], [-5.47, -3.14, 23.09], [-5.36, -1.05, 24.38], [-5.33, -2.93, 25.18], [-3.56, -1.99, 25.93], [-7.12, 2.06, 6.95], [-7.13, -0.01, 7.75], [-5.34, 1.03, 8.48], [-7.12, -0.0, 9.88], [-5.35, 1.03, 10.63], [-7.12, 2.06, 11.35], [-5.34, 1.03, 12.82], [-7.12, 2.06, 13.55], [-7.12, 0.0, 14.28], [-7.12, 2.06, 15.73], [-7.12, 0.0, 16.46], [-5.34, 1.03, 17.18], [-7.12, 0.0, 18.64], [-5.34, 1.03, 19.37], [-7.12, 2.06, 20.09], [-5.34, 1.03, 21.58], [-7.12, 2.07, 22.23], [-7.13, 0.01, 23.03], [-7.14, 2.08, 24.38], [-7.11, 0.04, 25.15], [-5.35, 1.02, 25.89], [-3.56, 2.06, 6.95], [-3.57, -0.01, 7.75], [-1.78, 1.03, 8.48], [-3.56, -0.0, 9.88], [-1.79, 1.03, 10.63], [-3.56, 2.06, 11.35], [-1.78, 1.03, 12.82], [-3.56, 2.06, 13.55], [-3.56, 0.0, 14.28], [-3.56, 2.06, 15.73], [-3.56, 0.0, 16.46], [-1.78, 1.03, 17.18], [-3.56, 0.0, 18.64], [-1.78, 1.03, 19.37], [-3.56, 2.06, 20.09], [-1.79, 1.01, 21.55], [-3.56, 2.05, 22.23], [-3.56, -0.01, 23.03], [-3.53, 2.06, 24.38], [-3.6, -0.0, 25.16], [-2.27, 1.19, 26.33], [-5.34, 5.14, 6.95], [-5.35, 3.08, 7.75], [-3.56, 4.11, 8.48], [-5.34, 3.08, 9.88], [-3.57, 4.11, 10.63], [-5.34, 5.14, 11.35], [-3.56, 4.11, 12.82], [-5.34, 5.14, 13.55], [-5.34, 3.09, 14.28], [-5.34, 5.14, 15.73], [-5.34, 3.09, 16.46], [-3.56, 4.11, 17.18], [-5.34, 3.09, 18.64], [-3.56, 4.11, 19.37], [-5.34, 5.14, 20.09], [-3.53, 4.13, 21.64], [-5.35, 5.13, 22.3], [-5.33, 3.09, 23.03], [-5.5, 5.11, 24.56], [-5.31, 3.05, 25.16], [-3.62, 4.09, 25.93], [-7.12, -4.11, 6.95], [-1.78, 9.25, 7.75], [-7.12, 4.11, 8.48], [-1.78, 9.25, 9.88], [-7.13, 4.11, 10.63], [-7.12, -4.12, 11.35], [-7.12, 4.11, 12.82], [-7.12, -4.11, 13.55], [-0.0, 0.0, 14.28], [-7.12, -4.11, 15.73], [-0.0, 0.0, 16.46], [-7.12, 4.11, 17.18], [-0.0, 0.0, 18.64], [-7.12, 4.11, 19.37], [-7.12, -4.11, 20.09], [-7.1, 4.12, 21.56], [-7.13, -4.11, 22.16], [-7.11, -6.03, 23.08], [-7.12, -4.13, 25.06], [-8.77, 2.99, 25.18], [-7.01, 3.6, 26.33], [-1.78, 5.14, 6.95], [-1.78, 3.08, 7.75], [-7.12, -2.06, 8.48], [-1.78, 3.08, 9.88], [-7.13, -2.06, 10.63], [-1.78, 5.14, 11.35], [-7.12, -2.06, 12.82], [-1.78, 5.14, 13.55], [-1.78, 3.09, 14.28], [-1.78, 5.14, 15.73], [-1.78, 3.09, 16.46], [-7.12, -2.06, 17.18], [-1.78, 3.09, 18.64], [-7.12, -2.06, 19.37], [-1.78, 5.14, 20.09], [-7.14, -2.03, 21.55], [-1.76, 5.14, 22.3], [-1.66, 3.0, 23.1], [-1.7, 5.03, 24.54], [-1.91, 3.02, 25.19], [-6.8, -1.74, 26.29], [-1.78, -1.03, 6.95], [-3.57, 6.16, 7.75], [-1.78, 7.2, 8.48], [-3.56, 6.17, 9.88], [-1.79, 7.2, 10.63], [-1.78, -1.03, 11.35], [-1.78, 7.2, 12.82], [-1.78, -1.03, 13.55], [-3.56, 6.17, 14.28], [-1.78, -1.03, 15.73], [-3.56, 6.17, 16.46], [-1.78, 7.2, 17.18], [-3.56, 6.17, 18.64], [-1.78, 7.2, 19.37], [-1.78, -1.03, 20.09], [-1.81, 7.21, 21.64], [-1.79, -1.01, 22.3], [-3.58, 6.18, 23.18], [-1.72, -0.87, 24.56], [-3.56, 6.16, 25.26], [-1.72, 7.16, 25.93], [-3.59, -1.05, 41.05], [-4.47, -3.62, 40.0], [-3.58, 6.16, 39.3], [-4.47, -3.6, 37.33], [-3.58, 6.17, 36.5], [-3.58, -1.03, 35.65], [-3.58, 6.17, 33.75], [-3.58, -1.02, 32.9], [-4.47, -3.6, 32.07], [-3.55, -1.06, 30.13], [-4.52, -3.57, 29.35], [-3.58, 6.17, 28.47], [-4.48, 3.58, 41.05], [-5.36, 1.01, 40.0], [-2.69, 1.53, 39.3], [-5.36, 1.03, 37.33], [-2.69, 1.54, 36.5], [-4.47, 3.6, 35.65], [-2.69, 1.54, 33.75], [-4.47, 3.59, 32.9], [-5.36, 1.03, 32.0], [-4.46, 3.64, 30.13], [-5.36, 1.02, 29.27], [-2.63, 1.49, 28.46], [-7.15, -4.13, 41.05], [-0.91, -0.53, 40.0], [-7.14, 3.07, 39.3], [-0.91, -0.52, 37.33], [-7.14, 3.08, 36.5], [-7.14, -4.12, 35.65], [-7.14, 3.08, 33.75], [-7.14, -4.12, 32.94], [-0.9, -0.52, 32.07], [-7.14, -4.12, 30.19], [-0.85, -0.49, 29.35], [-7.11, 3.15, 28.46], [-8.04, 0.49, 41.05], [-1.8, 4.1, 40.0], [-6.25, -1.56, 39.3], [-1.8, 4.11, 37.33], [-6.25, -1.55, 36.5], [-8.03, 0.51, 35.65], [-6.25, -1.55, 33.75], [-8.02, 0.51, 32.9], [-1.8, 4.11, 32.07], [-8.07, 0.49, 30.13], [-1.8, 4.06, 29.35], [-6.33, -1.57, 28.45]], "relaxed_positions_A": [[-5.34, -1.03, 6.95], [-5.35, -3.09, 7.75], [-3.56, -2.06, 8.48], [-5.34, -3.09, 9.88], [-3.57, -2.06, 10.63], [-5.34, -1.03, 11.35], [-3.56, -2.06, 12.82], [-5.34, -1.03, 13.55], [-5.34, -3.09, 14.28], [-5.34, -1.03, 15.73], [-5.34, -3.09, 16.46], [-3.56, -2.06, 17.18], [-5.34, -3.09, 18.64], [-3.56, -2.06, 19.37], [-5.34, -1.03, 20.09], [-3.56, -2.05, 21.53], [-5.36, -1.02, 22.26], [-5.32, -3.04, 22.99], [-5.37, -1.03, 24.41], [-5.34, -2.96, 25.13], [-3.6, -1.99, 25.89], [-7.12, 2.06, 6.95], [-7.13, -0.01, 7.75], [-5.34, 1.03, 8.48], [-7.12, -0.0, 9.88], [-5.35, 1.03, 10.63], [-7.12, 2.06, 11.35], [-5.34, 1.03, 12.82], [-7.12, 2.06, 13.55], [-7.12, 0.0, 14.28], [-7.12, 2.06, 15.73], [-7.12, 0.0, 16.46], [-5.34, 1.03, 17.18], [-7.12, 0.0, 18.64], [-5.34, 1.03, 19.37], [-7.12, 2.06, 20.09], [-5.33, 1.03, 21.56], [-7.13, 2.06, 22.28], [-7.12, 0.02, 23.03], [-7.12, 2.11, 24.4], [-7.15, 0.04, 25.19], [-5.33, 1.02, 25.89], [-3.56, 2.06, 6.95], [-3.57, -0.01, 7.75], [-1.78, 1.03, 8.48], [-3.56, -0.0, 9.88], [-1.79, 1.03, 10.63], [-3.56, 2.06, 11.35], [-1.78, 1.03, 12.82], [-3.56, 2.06, 13.55], [-3.56, 0.0, 14.28], [-3.56, 2.06, 15.73], [-3.56, 0.0, 16.46], [-1.78, 1.03, 17.18], [-3.56, 0.0, 18.64], [-1.78, 1.03, 19.37], [-3.56, 2.06, 20.09], [-1.79, 1.04, 21.56], [-3.54, 2.06, 22.28], [-3.55, -0.02, 23.04], [-3.58, 2.06, 24.41], [-3.55, 0.01, 25.13], [-1.77, 1.03, 25.85], [-5.34, 5.14, 6.95], [-5.35, 3.08, 7.75], [-3.56, 4.11, 8.48], [-5.34, 3.08, 9.88], [-3.57, 4.11, 10.63], [-5.34, 5.14, 11.35], [-3.56, 4.11, 12.82], [-5.34, 5.14, 13.55], [-5.34, 3.09, 14.28], [-5.34, 5.14, 15.73], [-5.34, 3.09, 16.46], [-3.56, 4.11, 17.18], [-5.34, 3.09, 18.64], [-3.56, 4.11, 19.37], [-5.34, 5.14, 20.09], [-3.52, 4.09, 21.57], [-5.35, 5.14, 22.31], [-5.33, 3.1, 23.01], [-5.47, 5.1, 24.52], [-5.32, 3.04, 25.15], [-3.57, 4.09, 25.91], [-7.12, -4.11, 6.95], [-1.78, 9.25, 7.75], [-7.12, 4.11, 8.48], [-1.78, 9.25, 9.88], [-7.13, 4.11, 10.63], [-7.12, -4.12, 11.35], [-7.12, 4.11, 12.82], [-7.12, -4.11, 13.55], [0.0, 0.0, 14.28], [-7.12, -4.11, 15.73], [0.0, 0.0, 16.46], [-7.12, 4.11, 17.18], [0.0, 0.0, 18.64], [-7.12, 4.11, 19.37], [-7.12, -4.11, 20.09], [-7.13, 4.11, 21.57], [-7.11, -4.14, 22.31], [-7.16, -6.19, 23.0], [-6.94, -4.21, 24.47], [-8.92, 3.05, 25.16], [-7.12, 3.85, 26.27], [-1.78, 5.14, 6.95], [-1.78, 3.08, 7.75], [-7.12, -2.06, 8.48], [-1.78, 3.08, 9.88], [-7.13, -2.06, 10.63], [-1.78, 5.14, 11.35], [-7.12, -2.06, 12.82], [-1.78, 5.14, 13.55], [-1.78, 3.09, 14.28], [-1.78, 5.14, 15.73], [-1.78, 3.09, 16.46], [-7.12, -2.06, 17.18], [-1.78, 3.09, 18.64], [-7.12, -2.06, 19.37], [-1.78, 5.14, 20.09], [-7.14, -2.05, 21.56], [-1.78, 5.14, 22.31], [-1.72, 3.06, 23.1], [-1.81, 5.18, 24.44], [-1.79, 3.1, 25.21], [-7.17, -2.1, 25.88], [-1.78, -1.03, 6.95], [-3.57, 6.16, 7.75], [-1.78, 7.2, 8.48], [-3.56, 6.17, 9.88], [-1.79, 7.2, 10.63], [-1.78, -1.03, 11.35], [-1.78, 7.2, 12.82], [-1.78, -1.03, 13.55], [-3.56, 6.17, 14.28], [-1.78, -1.03, 15.73], [-3.56, 6.17, 16.46], [-1.78, 7.2, 17.18], [-3.56, 6.17, 18.64], [-1.78, 7.2, 19.37], [-1.78, -1.03, 20.09], [-1.8, 7.17, 21.57], [-1.79, -1.06, 22.3], [-3.63, 6.14, 23.05], [-1.75, -1.07, 24.46], [-3.57, 6.16, 25.28], [-1.7, 7.2, 25.95], [-3.69, -0.47, 41.06], [-4.57, -3.04, 40.02], [-3.68, 6.73, 39.31], [-4.57, -3.03, 37.34], [-3.68, 6.74, 36.51], [-3.68, -0.46, 35.66], [-3.68, 6.74, 33.76], [-3.67, -0.47, 32.89], [-4.58, -3.03, 32.06], [-3.66, -0.42, 30.08], [-4.62, -2.96, 29.39], [-3.61, 6.78, 28.42], [-4.58, 4.16, 41.06], [-5.46, 1.59, 40.02], [-2.79, 2.1, 39.31], [-5.46, 1.6, 37.34], [-2.79, 2.12, 36.51], [-4.57, 4.17, 35.66], [-2.79, 2.12, 33.76], [-4.61, 4.18, 32.91], [-5.45, 1.59, 32.06], [-4.54, 4.31, 30.11], [-5.42, 1.74, 29.42], [-2.75, 2.23, 28.51], [-7.25, -3.56, 41.06], [-1.01, 0.04, 40.02], [-7.24, 3.65, 39.31], [-1.01, 0.06, 37.34], [-7.24, 3.66, 36.51], [-7.24, -3.54, 35.66], [-7.24, 3.66, 33.76], [-7.22, -3.57, 32.92], [-1.01, 0.03, 32.06], [-7.24, -3.48, 30.13], [-0.97, 0.09, 29.39], [-7.21, 3.76, 28.45], [-8.14, 1.07, 41.06], [-1.9, 4.67, 40.02], [-6.35, -0.98, 39.31], [-1.9, 4.69, 37.34], [-6.35, -0.97, 36.51], [-8.13, 1.09, 35.66], [-6.35, -0.97, 33.76], [-8.14, 1.08, 32.92], [-1.91, 4.66, 32.12], [-8.11, 1.13, 30.14], [-1.86, 4.75, 29.47], [-6.37, -0.88, 28.45]], "largest_force_eV_per_A": 0.111}, "run_times": ["structure search with the learned potential PET-MAD and D3 (195 atoms): 456 s on 16 vCPUs (AMD EPYC).", "r²SCAN+rVV10 potentials and edges of a bulk crystal in our DFT code (3 atoms): 7 s on 16 vCPUs (Intel Xeon).", "HSE06 band edges of a bulk crystal in our DFT code (3 atoms): 8 s on 16 vCPUs (Intel Xeon).", "r²SCAN+rVV10 relaxation of a slab in our DFT code, 4 runs (48 to 195 atoms): 72 to 2,708 s each on 16 vCPUs (AMD EPYC, Intel Xeon).", "r²SCAN+rVV10 single point of a slab in our DFT code (195 atoms): 368 s on 60 vCPUs (Intel Xeon).", "r²SCAN+rVV10 single point of a slab in our DFT code, 2 runs (48 to 147 atoms): 82 to 133 s each on 16 vCPUs (AMD EPYC)."]}